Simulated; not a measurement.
{"formula": "GdAtBr2", "space_group": "C2/m", "property": "effective masses", "method": {"name": "r²SCAN+rVV10 without spin–orbit coupling or phonons, as the bare bands' conductivity masses, averaged over each edge's carriers at 300 K", "program": "The DFT code and BoltzTraP2 26.3.1", "known_error": "We have no test on magnets or on bands as narrow as its electrons', whose masses depend strongly on the functional, and whose real carriers often hop as small polarons."}, "notes": ["The layers lie in the ab plane.", "A carrier's mass is the harmonic mean over directions.", "The distance to the next band is the least at one k-point, among the states within 0.1 eV of the edge.", "Spin–orbit coupling on its heavy atoms can change the masses markedly.", "The moments are held in their order, which a real crystal may have lost at 300 K. Another order, even of nearly the same energy, can halve or double a heavy mass.", "Values are capped at 50 mₑ. A heavier mass is only rough, and the interpolation's noise can make it far too light.", "Coordinates of k are in the reciprocal axes of the conventional cell.", "The remaining notes are on the crystal's structure and ground state.", "Nearly all the compounds of At from which the hull is built are copies of like elements' compounds, so a missing competing phase is likelier than usual.", "Spin–orbit coupling, left out unless a result names it, is strong in At. In our r²SCAN tests it raised four astatides' formation energies by 0.2 eV per At atom, lowered KAtF₄'s by as much, and narrowed the astatides' gaps by up to 0.9 eV.", "The gap of a halide in r²SCAN+rVV10 is typically 25 to 35% too narrow, by our tests.", "With spin–orbit coupling a gap in r²SCAN+rVV10 is usually too narrow, so it needn't be nearer the real one than the gap without.", "r²SCAN+rVV10 can choose the wrong magnetic order, or give one to a crystal that really has none."], "caution": "Some of these results are doubtful; see the notes after them.", "values": {"electron_mass_mₑ": "over 50", "electron_masses_by_direction_mₑ": {"along b": "over 50", "at 2° from a": "over 50", "at 2° from the normal to the ab plane": "over 50"}, "electron_mass_within_layers_mₑ": "over 50", "electron_density_of_states_mass_mₑ": 46, "effective_density_of_conduction_states_at_300_K_per_cm3": 7.8e+21, "conduction_bottom_at": "zone-boundary point k = (0, 1, 0.5)", "distance_to_the_next_conduction_band_of_its_spin_eV": 0.02, "hole_mass_mₑ": 1.7, "hole_masses_by_direction_mₑ": {"along [101]": 0.84, "along b": 3.1, "at 3° from [10−1]": 4.8}, "hole_mass_within_layers_mₑ": 2.1, "hole_density_of_states_mass_mₑ": 2.1, "effective_density_of_valence_states_at_300_K_per_cm3": 7.9e+19, "valence_top_at": "Γ", "distance_to_the_next_valence_band_of_its_spin_eV": 0.07}, "structure": {"cell": {"a": 7.117, "b": 13.249, "c": 6.873, "beta": 104.04}, "sites": [["Gd", "4g", 0, 0.168, 0], ["At", "4i", 0.2332, 0, 0.2794], ["Br", "8j", 0.2685, 0.1831, 0.7593]], "relaxed_in": "r²SCAN+rVV10", "starting_structure": "a guess, made by putting other elements into another crystal's structure, with its cell estimated from like compounds, by learned potentials and a fit to DFT's volumes"}, "ground_state": {"method": "r²SCAN+rVV10", "program": "dft", "energy_above_hull_meV_per_atom": 23, "magnetic_order": "antiferromagnetic"}, "notes_on_the_results": {"notes": ["Electrons, whose edge lies at the zone-boundary point k = (0, 1, 0.5): 300 mₑ along b, 380 at 2° from a and 1600 at 2° from the normal to the ab plane, with a harmonic mean of 460. Within the layers the mass runs from 300 mₑ along b to 380 along a, with a harmonic mean of 340. Their density-of-states mass, with all bands and valleys, is 45.9 mₑ. At the edge's own wavevector, the next band of its spin lies 0.06 eV higher. Among the states within 0.1 eV of the edge, that vertical distance falls to about 0.02 eV.", "HSE06 puts the conduction bottom at zone-boundary point k = (0, 1, 0), so the electrons' masses may differ from these.", "The conduction bottom is probably gadolinium's empty 4f level, as it chiefly was in 161 of the 162 similar crystals with such heavy electrons whose edges we analysed. The electrons' masses then depend strongly on where that level falls, and in one repeat a second code's was nearly three times as heavy."]}, "run_times": {"this_property": ["r²SCAN+rVV10 single point with band energies, 6 runs (8 atoms, 135 k-points, spin-polarised): from 2.0 min (bands at 63 k-points) to 3.2 min (bands at 320 k-points) on 16 vCPUs (Intel Xeon), summing to 16 min.", "BoltzTraP2, band interpolation and Boltzmann transport (8 atoms, 22 bands, 683 irreducible k-points): 56 s on 4 vCPUs (AMD EPYC).", "Together these used 4.3 vCPU-hours."]}}